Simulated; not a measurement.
{"formula": "ZrPdZn2", "space_group": "Cmcm", "property": "Bader charges", "method": {"name": "r²SCAN, with Bader's analysis of the density", "program": "our DFT code", "known_error": "In our tests on over 100 crystals, our DFT code's and VASP's mean charges of an element differed by 0.01 e in the median, and by about 0.3 e at most, in perchlorates, where our DFT code's match a calculation with all the electrons."}, "notes": ["A Bader charge is not an oxidation state: in a salt it's usually smaller, and in an alloy it also counts how the atoms share the space.", "Our own script averages the atoms' charges, and gives any maximum of the density on a bond between two like atoms of a non-metal or metalloid to those atoms.", "Electrons between the atoms, as in an electride, count as an atom's unless the density has a maximum there."], "values": {"mean_charges_e": {"Zr": 1.56, "Pd": -1.2, "Zn": -0.18}, "mean_basin_volumes_Å3": {"Zr": 15.4, "Pd": 20.3, "Zn": 15.0}}, "structure": {"cell": {"a": 4.309, "b": 9.379, "c": 6.499}, "sites": [["Zr", "4c", 0, 0.0843, 0.25], ["Pd", "4c", 0, 0.7939, 0.25], ["Zn", "8f", 0, 0.3746, 0.0559]], "relaxed_in": "r²SCAN", "starting_structure": "a guess, made by putting other elements into a known structure and scaling its cell"}, "ground_state": {"method": "r²SCAN", "program": "our DFT code", "energy_above_hull_meV_per_atom": 52, "magnetic_order": "none"}, "run_times": {"this_property": ["Our DFT code, r²SCAN single point with Bader charges (8 atoms, 800 k-points): 27 s on 4 vCPUs (AMD EPYC)."]}}